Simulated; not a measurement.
{"formula": "BeAs2", "space_group": "C2/c", "property": "band gap", "method": {"name": "HSE06, without phonons or spin–orbit coupling, but for the values that name the coupling", "program": "dft", "known_error": "In our tests on 150 semiconductors to which it gave 1 to 4 eV, HSE06 missed the measured gap by 0.3 eV on average, and was up to about 1 eV too narrow in ionic ones."}, "notes": ["In our tests on 16 gaps under 4 eV, HSE06 with the coupling was 0.2 eV narrower than measured on average, and it can be 1 eV narrower in an ionic crystal."], "values": {"band_gap_eV": 1.01, "gap_type": "direct", "valence_top_at": "Γ", "conduction_bottom_at": "Γ", "least_direct_gap_eV": 1.01, "band_gap_with_spin_orbit_eV": 0.93}, "structure": {"cell": {"a": 10.694, "b": 10.692, "c": 8.369, "beta": 108.61}, "sites": [["Be", "8f", 0.0826, 0.1862, 0.0755], ["Be", "8f", 0.17, 0.4389, 0.4242], ["As", "4e", 0, 0.0746, 0.25], ["As", "4e", 0, 0.5503, 0.25], ["As", "8f", 0.0798, 0.3125, 0.5705], ["As", "8f", 0.1691, 0.0627, 0.9273], ["As", "8f", 0.2381, 0.3122, 0.2504]], "relaxed_in": "r²SCAN", "starting_structure": "a guess, made by putting other elements into another crystal's structure, and relaxing or resizing it with learned potentials"}, "ground_state": {"method": "r²SCAN", "program": "dft", "energy_above_hull_meV_per_atom": 0, "band_gap_eV": 0.63, "magnetic_order": "none"}, "notes_on_the_results": {"notes": ["The gap with spin–orbit coupling is HSE06's, less the 0.08 eV that the coupling takes from the gap in r²SCAN on this structure."]}, "run_times": {"this_property": ["HSE06 single point with band energies, 2 runs (24 atoms, 45 k-points): 38 s (bands at 2 k-points) and 39 s (bands at 1 k-point) on 32 vCPUs (AMD EPYC).", "r²SCAN+SOC single point with band energies (24 atoms, 45 k-points, with a search for the band edges over many further k-points): 37 s on 16 vCPUs (AMD EPYC).", "Together these used 51 vCPU-minutes.", "Of these, the runs added for a study of the band edges with spin–orbit coupling (methods run: r²SCAN+SOC) used 9.9 vCPU-minutes.", "A calculation may also rest on runs that weren't added for it."]}}